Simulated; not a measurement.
{"formula": "Ra2SrUO6", "space_group": "P2_1/c", "property": "effective masses", "method": {"name": "r²SCAN without spin–orbit coupling or phonons, as the bare bands' conductivity masses, averaged over each edge's carriers at 300 K", "program": "The DFT code and BoltzTraP2 26.3.1"}, "notes": ["A carrier's mass is the harmonic mean over directions.", "The distance to the next band is the least at one k-point, among the states within 0.1 eV of the edge.", "A density-of-states mass gives the effective density of states at 300 K, and can lie under the conductivity mass where a band isn't parabolic.", "Values are capped at 50 mₑ. A heavier mass is only rough, and the interpolation's noise can make it far too light.", "In reality an actinide's 5f bands are much changed by spin–orbit coupling and by correlation, which are left out, so the figures for any edge that is made of them are only a rough guide.", "Coordinates of k are in the reciprocal axes of the conventional cell.", "The remaining notes are on the crystal's structure and ground state.", "Nearly all the compounds of Ra from which the hull is built are copies of like elements' compounds, so a missing competing phase is likelier than usual.", "Where empty 5f levels set the gap, that in r²SCAN can be far narrower than a hybrid functional's, and we haven't tested it against measurement.", "With spin–orbit coupling a gap in r²SCAN is usually too narrow, so it needn't be nearer the real one than the gap without."], "caution": "Some of these results are doubtful; see the notes after them.", "values": {"electron_mass_mₑ": "over 50", "electron_masses_by_direction_mₑ": {"at 20° from the normal to the bc plane": "over 50", "along b": "over 50", "at 20° from c": "over 50"}, "electron_density_of_states_mass_mₑ": 42, "effective_density_of_conduction_states_at_300_K_per_cm3": 6.8e+21, "conduction_bottom_at": "zone-boundary point k = (0.5, 0, 0)", "distance_to_the_next_conduction_band_eV": 0.0, "hole_mass_mₑ": 3.8, "hole_masses_by_direction_mₑ": {"at 7° from the normal to the ab plane": 2.7, "at 7° from a": 4.6, "along b": 4.7}, "hole_density_of_states_mass_mₑ": 7.9, "effective_density_of_valence_states_at_300_K_per_cm3": 5.6e+20, "valence_top_at": "Γ", "distance_to_the_next_valence_band_eV": 0.0}, "structure": {"cell": {"a": 6.374, "b": 6.328, "c": 10.952, "beta": 125.24}, "sites": [["Ra", "4e", 0.2562, 0.018, 0.7505], ["Sr", "2a", 0, 0, 0], ["U", "2d", 0.5, 0, 0.5], ["O", "4e", 0.2005, 0.0139, 0.2725], ["O", "4e", 0.2873, 0.7073, 0.0373], ["O", "4e", 0.3369, 0.2463, 0.041]], "relaxed_in": "r²SCAN", "starting_structure": "a guess, made by putting other elements into another crystal's structure, with its cell estimated from like compounds, by learned potentials and a fit to DFT's volumes"}, "ground_state": {"method": "r²SCAN", "program": "dft", "energy_above_hull_meV_per_atom": 0, "magnetic_order": "none"}, "notes_on_the_results": {"notes": ["The conduction band comes within 0.02 eV of its bottom at Γ too.", "Electrons, whose edge lies at the zone-boundary point k = (0.5, 0, 0): 290 mₑ at 20° from the normal to the bc plane, 460 along b and 1300 at 20° from c, with a harmonic mean of 470. Their band comes within 0.02 eV of that edge at Γ, where the gap counts as direct. Their density-of-states mass, with all bands and valleys, is 41.9 mₑ. At the edge's own wavevector, the next band lies 0.01 eV higher. Among the states within 0.1 eV of the edge, that vertical distance falls to zero.", "A check of the slopes at some points suggests that the interpolation makes the electrons about 10% too heavy."], "on_the_method": {"known_error": "We have no test on bands as narrow as its electrons' and holes', whose masses depend strongly on the functional, and whose real carriers often hop as small polarons."}}, "run_times": {"this_property": ["r²SCAN single point with band energies, 6 runs (20 atoms, 24 k-points): from 8 s (bands at 48 k-points) to 80 s (bands at 320 k-points) on 16 vCPUs, summing to 5.0 min.", "BoltzTraP2, band interpolation and Boltzmann transport (20 atoms, 10 bands, 592 irreducible k-points): 21 s on 4 vCPUs (Intel Xeon).", "Together these used 81 vCPU-minutes."]}}